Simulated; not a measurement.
{"formula": "Rh2SnSi", "space_group": "P2_1/c", "property": "orbital make-up of the electronic states", "method": {"name": "r²SCAN, with Löwdin's projections of the states", "program": "our DFT code", "known_error": "In our tests on 61 crystals, our DFT code and VASP agreed within 0.05 eV on a centre and 1 point on a share nine times in ten, but another choice of orbitals often changes a share by 10 to 60% of itself, and typically moves a centre by 0.1 eV, or by 0.3 for an early metal's d and 0.7 for a metal's p."}, "notes": ["Our DFT code projects the states on free atoms' orbitals, made orthogonal by Löwdin's method, and our own script averages over energy, so counts and shares are approximate.", "A shell's centre is the mean energy of the middle 80% of its filled states, over all its element's atoms, and its marks are the means around their 10% and 90% points. Its count includes its share of the bonds, so a formally empty shell has one too.", "Energies are from the Fermi level, and states are counted down to −12 eV, or −17 for Sn 5s, Sn 5p and Si 3p. A shell may have gaps between its marks, so its centre is a mean and needn't be a level. Weight in a distant band can pull a mark far out, and the centre too.", "Densities of states are of both spins, and are converged to about 5%, except beside narrow peaks and in dips. Those at the Fermi level are averaged over about 0.1 eV, so beside a steep edge they take in its tail.", "The rest of the states lies in shells that aren't named, such as most elements' outer s, or in no orbital, as between the atoms. Most metals' empty p shells aren't projected on, so their neighbours' counts and shares take in part of that weight.", "These states are calculated without spin–orbit coupling, which would split Sn 5p."], "structure": {"cell": {"a": 7.162, "b": 6.35, "c": 5.648, "beta": 90.12}, "sites": [["Rh", "4e", 0.0912, 0.2072, 0.0069], ["Rh", "4e", 0.3199, 0.7152, 0.4876], ["Sn", "4e", 0.3829, 0.102, 0.291], ["Si", "4e", 0.1131, 0.5533, 0.1925]], "relaxed_in": "r²SCAN", "starting_structure": "a guess, made by putting other elements into another crystal's structure, and relaxing or resizing it with learned potentials"}, "values": {"filled_shells": {"Rh 4d": {"electrons_per_atom": 8.4, "centre_eV": -2.77, "lower_mark_eV": -5.2, "upper_mark_eV": -1.0}, "Sn 5s": {"electrons_per_atom": 1.4, "centre_eV": -7.58, "lower_mark_eV": -9.9, "upper_mark_eV": -2.9}, "Sn 5p": {"electrons_per_atom": 2.4, "centre_eV": -3.47, "lower_mark_eV": -7.4, "upper_mark_eV": -0.8}, "Si 3p": {"electrons_per_atom": 2.6, "centre_eV": -3.94, "lower_mark_eV": -6.9, "upper_mark_eV": -0.9}}, "states_at_the_fermi_level_per_eV_per_atom": 0.4, "mean_states_per_eV_per_atom_in_ranges_from_the_fermi_level": {"−1.5 to 0 eV": 0.82, "−0.3 to 0 eV": 0.48, "0 to 0.3 eV": 0.3, "0 to 1.5 eV": 0.26}, "shares_at_the_fermi_level_percent": {"Rh 4d": 49, "Sn 5p": 21, "Si 3p": 18, "Sn 5s": 3, "the rest": 9}, "states_at_the_fermi_level_per_eV_per_atom_of_its_element": {"Rh 4d": 0.39, "Sn 5s": 0.048, "Sn 5p": 0.33, "Si 3p": 0.28}}, "ground_state": {"method": "r²SCAN", "program": "our DFT code", "energy_above_hull_meV_per_atom": 0, "magnetic_order": "none"}, "notes_on_the_results": {"notes": ["Within 1.5 eV of the Fermi level the density of states, per eV and atom and averaged over about 0.1 eV, is highest (1.28) at −1.40 eV. Within 1.5 eV of the Fermi level it is lowest (0.17) at +0.80 eV."]}, "run_times": {"this_property": ["Our DFT code, r²SCAN single point with density of states (16 atoms, 210 k-points, 1,188-point k-mesh for the density of states): 97 s on 16 vCPUs (Intel Xeon)."]}}